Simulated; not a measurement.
{"formula": "CuSiAsS", "space_group": "R3m", "property": "second-order optical susceptibility", "method": {"name": "r²SCAN perturbation theory to third order, for the electrons at low frequency with the ions held", "program": "The DFT code, with our own scripts for the figures over directions", "known_error": "The error of these figures isn't known, since our tests against measurement counted no such run."}, "notes": ["The response has local fields but no excitons, and keeps r²SCAN's own gap, which is about 0.4 eV on its k-mesh, though a mesh can miss the band edges.", "The remaining notes are on the crystal's structure and ground state.", "r²SCAN puts Cu's and Ag's filled d levels too high, so such a compound's gap is typically 0.6 to 1.1 eV too narrow, and can close."], "caution": "Some of these results are doubtful; see the notes after them.", "values": {"powder_d_pm_per_V": null, "largest_d_with_pump_and_harmonic_polarised_alike_pm_per_V": null}, "structure": {"cell": {"a": 3.774, "c": 18.502}, "sites": [["Cu", "3a", 0, 0, 0], ["Si", "3a", 0, 0, 0.4824], ["As", "3a", 0, 0, 0.8708], ["S", "3a", 0, 0, 0.3686]], "relaxed_in": "r²SCAN", "starting_structure": "a guess, made by putting other elements into another crystal's structure, and relaxing or resizing it with learned potentials"}, "ground_state": {"method": "r²SCAN", "program": "dft", "energy_above_hull_meV_per_atom": 0, "magnetic_order": "none"}, "notes_on_the_results": {"notes": ["This run failed a check, so its figures are only in these notes, as calculated, and aren't given as values. In r²SCAN the least direct gap is only 0.62 eV, which is too small for us to rely on a response of third order.", "d = χ⁽²⁾/2 in pm/V, with x along a and z along c: d₃₃ = −80.2, d₂₂ = −78.9, d₃₁ = −60.4, and symmetry gives the rest.", "Kurtz and Perry's root mean square over orientations, as for a powder, is 94.0 pm/V. With the pump and its harmonic polarised alike, d reaches 129 pm/V, at θ = 60° from z and φ = −30° from x.", "The electrons' refractive index at low frequency is 3.195 for light polarised across c and 3.245 along it. Miller's ratio, the powder's d over the cube of the mean susceptibility of 9.31, is 0.116 pm/V.", "The k-points, the basis and the real-space grids leave an error of up to about 30% of the largest entry of χ⁽²⁾. That is the program's own bound, whose part from the k-points was 2 to 25 times the true error in our tests. Where copper's 3d shell is filled, it lies too high in r²SCAN, which tends to make the gap far too narrow, so the electrons' response may be several times too large."]}, "run_times": {"this_property": ["r²SCAN DFPT Raman tensors and χ⁽²⁾ with their ground state, 2 runs (4 atoms, 18×18×18 k-mesh for the field's response in a reduced basis): 16 min (6×6×6 k-mesh) and 26 min (8×8×8 k-mesh) on 16 vCPUs (AMD EPYC)."]}}